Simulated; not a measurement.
{"series": "Paramagnetic As on a cation's site, where that cation's formal charge and the defect's charge add to +2, with S = 1/2", "what_changes": "the host or the site, and with them perhaps the atom that holds the spin", "about": "These values are gathered from the members' own records, and the series may have further members that aren't given here. A pair of members is compared in the methods that have both. The methods disagree on it if two put it in opposite orders, each by more than any stated margin, and it's otherwise too close to tell if one is within that margin. Signs are counted likewise. A percentage is null where the mean size is within the margin. Agreement between methods doesn't show that they're right.", "quantities": [{"quantity": "the isotropic hyperfine coupling of ⁷⁵As, in MHz", "methods_and_checks": ["These are calculated by DFT in VASP, in HSE06, a dielectric-dependent PBE0, r²SCAN and PBEsol, all at HSE06's static structure, with no spin–orbit coupling. Even in the hybrids, a small isotropic part can be off by tens of per cent or more for that reason, as each record's tests on radicals show. Each cell has one k-point. For the same spin density a coupling goes as 1/S. Against measured couplings, HSE06's median error in size was 7% for nuclei other than transition-metal guests' own, which passed our check, and 39% for those, which missed it: d³ and d⁵ ions were too small, and the d⁷ and d⁸ ions of Co, Ni and Cu too large."], "members": [{"member": "As_Al(-1) in wurtzite AlN", "note": "never the lowest charge", "HSE06": 148.0, "DD-PBE0": 133.0, "r²SCAN": 148.0, "PBEsol": 122.0}, {"member": "As_Al(-1) in α-Al₂O₃", "HSE06": -339.0, "DD-PBE0": -371.0, "r²SCAN": -374.0, "PBEsol": -195.0}, {"member": "As_Ga(-1) in zinc-blende GaP", "note": "its own record has a further note. Another structure, with the spin shared otherwise, is about as low in HSE06.", "HSE06": 1618.0, "DD-PBE0": 1429.0, "r²SCAN": 1473.0, "PBEsol": 1249.0}, {"member": "As_Hf(-2) in monoclinic HfO₂", "note": "never the lowest charge", "HSE06": -137.0, "DD-PBE0": -149.0, "r²SCAN": -106.0, "PBEsol": -102.0}, {"member": "As_Si(-2) in β-Si₃N₄", "note": "never the lowest charge", "HSE06": 126.0, "DD-PBE0": 114.0, "r²SCAN": 142.0}, {"member": "As_Zr(-2) in monoclinic ZrO₂", "note": "a small coupling of Zr is rough; never the lowest charge", "HSE06": -125.0, "DD-PBE0": -138.0, "r²SCAN": -93.2, "PBEsol": -95.1}]}, {"quantity": "the net spin in the space that is nearer to the guest than to any other atom, in electrons", "methods_and_checks": ["These are calculated by DFT in VASP, in HSE06, a dielectric-dependent PBE0, r²SCAN and PBEsol, all at HSE06's static structure, with no spin–orbit coupling. Even in the hybrids, a small isotropic part can be off by tens of per cent or more for that reason, as each record's tests on radicals show. Each cell has one k-point. For the same spin density a coupling goes as 1/S. Against measured couplings, HSE06's median error in size was 7% for nuclei other than transition-metal guests' own, which passed our check, and 39% for those, which missed it: d³ and d⁵ ions were too small, and the d⁷ and d⁸ ions of Co, Ni and Cu too large."], "members": [{"member": "As_Al(-1) in wurtzite AlN", "note": "never the lowest charge", "HSE06": 0.472, "DD-PBE0": 0.47, "r²SCAN": 0.459, "PBEsol": 0.43}, {"member": "As_Al(-1) in α-Al₂O₃", "HSE06": 0.648, "DD-PBE0": 0.655, "r²SCAN": 0.64, "PBEsol": 0.606}, {"member": "As_Ga(-1) in zinc-blende GaP", "note": "its own record has a further note. Another structure, with the spin shared otherwise, is about as low in HSE06.", "HSE06": 0.306, "DD-PBE0": 0.295, "r²SCAN": 0.3, "PBEsol": 0.263}, {"member": "As_Hf(-2) in monoclinic HfO₂", "note": "never the lowest charge", "HSE06": 0.618, "DD-PBE0": 0.612, "r²SCAN": 0.596, "PBEsol": 0.542}, {"member": "As_Si(-2) in β-Si₃N₄", "note": "never the lowest charge", "HSE06": 0.567, "DD-PBE0": 0.566, "r²SCAN": 0.553, "PBEsol": 0.516}, {"member": "As_Zr(-2) in monoclinic ZrO₂", "note": "a small coupling of Zr is rough; never the lowest charge", "HSE06": 0.608, "DD-PBE0": 0.598, "r²SCAN": 0.579, "PBEsol": 0.514}], "agreement": {"margin": 0.02, "all methods": {"on_each_member's_sign": {"agree": 6, "disagree": 0}, "on_each_pair's_order": {"agree": 13, "disagree": 0, "too_close_to_tell": 2}}, "DD-PBE0 against HSE06": {"on_each_member's_sign": {"agree": 6, "disagree": 0}, "on_each_pair's_order": {"agree": 14, "disagree": 0, "too_close_to_tell": 1}, "mean_difference": -0.00383, "mean_absolute_difference_as_percent_of_the_mean_size": 1.1, "mean_absolute_difference_in_changes_between_members_as_percent_of_their_mean_size": 5.5}, "r²SCAN against HSE06": {"on_each_member's_sign": {"agree": 6, "disagree": 0}, "on_each_pair's_order": {"agree": 14, "disagree": 0, "too_close_to_tell": 1}, "mean_difference": -0.0153, "mean_absolute_difference_as_percent_of_the_mean_size": 2.9, "mean_absolute_difference_in_changes_between_members_as_percent_of_their_mean_size": 7.2}, "PBEsol against HSE06": {"on_each_member's_sign": {"agree": 6, "disagree": 0}, "on_each_pair's_order": {"agree": 13, "disagree": 0, "too_close_to_tell": 2}, "mean_difference": -0.058, "mean_absolute_difference_as_percent_of_the_mean_size": 10.8, "mean_absolute_difference_in_changes_between_members_as_percent_of_their_mean_size": 16.9}}}]}